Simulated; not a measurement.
{"subject": "Segregation of Ge to the Σ13 (510)[001] symmetric tilt boundary of Mo (bcc)", "series": ["Guests at the Σ13 (510)[001] symmetric tilt boundary of Mo (bcc), in which the guest changes", "Ge at the grain boundaries of Mo (bcc), in which the boundary changes", "Ge at the Σ13 (510)[001] symmetric tilt boundary of bcc metals, in which the host changes"], "method": "Plane-wave PAW r²SCAN in our DFT code, at a cutoff of 450 eV, with no spin–orbit coupling, zero-point energy or entropy. The periodic cell has 126 sites and one guest for every 0.76 nm² of the boundary, 9.3 Å from its images. Its size is fixed, and its second boundary, whose atoms are held, is 13.2 Å away. The learned potential PET-MAD proposed forms at the boundary from 22 starts. r²SCAN relaxed 6 of those forms, mostly the likeliest to be lowest. The perfect crystal, in a cell of 128 sites, was searched likewise. The starts had the guest both on sites and in holes, and an atom that it replaces goes to the perfect crystal. A guest beside a vacancy wasn't tried, and a large one may lie lower there. Relaxations ran to 0.015 eV/Å, looser than the program's default, on 6 k-points with a Gaussian smearing of 0.25 eV. Each energy is a single point on 30 k-points, at a smearing of 0.15 eV, with a search for lower electronic states, extrapolated to no smearing. In those the program solves a few k-points and interpolates to the rest, which isn't its default, and the search's trials take a coarser mesh. The other cells' meshes are about as dense. The other methods are such single points on r²SCAN's lowest structures, scaled to their own volume of Mo: PBEsol (300 eV, lengths × 0.9932) and RPBE (300 eV, lengths × 1.008). Neighbours are an element's atoms up to 1.25 times as far as its nearest. A segregation energy is a form's energy less that of the guest's lowest form in the perfect crystal, so a negative one means that the boundary binds it. Whether the guest would dissolve or precipitate isn't tested.", "known_errors": "In our tests on 14 cases in metals, twice the area moved the lowest segregation energy by 0.04 eV on average (6% of the mean size, and at most 0.20 eV), and the change in the work of separation by 0.05 eV on average (5% of the mean size, and at most 0.39 eV). Harder searches on other potentials found a form over 0.05 eV lower, in the bulk or at the boundary, in none of 40 random cases, and on the faces in 1 of 40.", "lab_check": "This sort missed its lab check, of segregation energies in metals. Differences between guests' enthalpies in one metal were off by 0.43 eV, or 139% of their measured size. The median of three of our higher-energy boundaries stood for a polycrystal. Ours is the lowest site's energy at 0 K, while a measurement is made hot, and averages over many sites.", "clean_boundary": {"method": "r²SCAN", "crystal": "bcc", "sigma": 13, "disorientation_deg": 22.62, "energy_J_m2": 1.951, "excess_volume_A": 0.21, "work_of_separation_J_m2": 4.9, "roomiest_hole_radius_A": 2.31, "roomiest_hole_radius_in_the_bulk_A": 1.76, "repeat_in_coincidence_cells": 1, "found_by": "A search of 3,068 trials on interatomic potentials, ranked by the learned PET-MAD, varied the grains' slide, the boundary's number of atoms and its repeat, at the crystal's composition. r²SCAN relaxed the lowest candidates, and this is the lowest of those that ended soundly, or the simplest that ties with it."}, "in_the_perfect_crystal": [{"form": "in place of Mo", "r²SCAN": {"site_without_the_guest": {"neighbours": "14 Mo at a mean 2.91 Å", "Voronoi_volume_A3": 15.6}, "guest_to_neighbours_A": {"Mo": [2.75, 2.75, 2.75, 2.75, 2.76, 2.76, 2.76, 2.76, 3.12, 3.12, 3.12, 3.12, 3.12, 3.12]}, "guest_Voronoi_volume_A3": 15.9, "largest_move_of_the_host_A": 0.03, "guest_Bader_charge_e": -0.57}}], "at_the_boundary": [{"form": "in place of Mo, 1.3 Å from the plane", "such_places_per_nm2": 7.9, "r²SCAN": {"site_without_the_guest": {"neighbours": "10 Mo at a mean 2.78 Å", "Voronoi_volume_A3": 16.1}, "guest_to_neighbours_A": {"Mo": [2.54, 2.62, 2.62, 2.64, 2.65, 2.7, 2.71, 2.81, 3.12, 3.15, 3.17]}, "guest_Voronoi_volume_A3": 15.7, "largest_move_of_the_host_A": 0.11, "guest_Bader_charge_e": -0.65, "segregation_energy_eV": -1.0}}, {"form": "interstitial, on the plane", "such_places_per_nm2": 3.95, "r²SCAN": {"nearest_site_of_the_clean_cell_A": 2.26, "guest_to_neighbours_A": {"Mo": [2.5, 2.5, 2.51, 2.51, 2.52, 2.52, 2.52, 2.52, 3.09]}, "guest_Voronoi_volume_A3": 13.2, "largest_move_of_the_host_A": 0.25, "guest_Bader_charge_e": -0.86, "segregation_energy_eV": -0.67}}, {"form": "in place of Mo, 2.2 Å from the plane", "such_places_per_nm2": 7.9, "r²SCAN": {"site_without_the_guest": {"neighbours": "12 Mo at a mean 2.89 Å", "Voronoi_volume_A3": 16.5}, "guest_to_neighbours_A": {"Mo": [2.63, 2.64, 2.68, 2.69, 2.8, 2.87, 2.88, 3.03, 3.03, 3.14, 3.14]}, "guest_Voronoi_volume_A3": 16.8, "largest_move_of_the_host_A": 0.11, "guest_Bader_charge_e": -0.64, "segregation_energy_eV": -0.56}}, {"form": "in place of Mo, on the plane (the tightest site)", "such_places_per_nm2": 3.95, "r²SCAN": {"site_without_the_guest": {"neighbours": "13 Mo at a mean 2.84 Å", "Voronoi_volume_A3": 15.0}, "guest_to_neighbours_A": {"Mo": [2.65, 2.65, 2.65, 2.65, 2.72, 2.72, 2.73, 2.73, 2.94, 2.94, 3.13, 3.17, 3.17]}, "guest_Voronoi_volume_A3": 15.0, "largest_move_of_the_host_A": 0.08, "guest_Bader_charge_e": -0.6, "segregation_energy_eV": -0.55}}, {"form": "in place of Mo, 3.0 Å from the plane", "such_places_per_nm2": 7.9, "r²SCAN": {"site_without_the_guest": {"neighbours": "14 Mo at a mean 2.90 Å", "Voronoi_volume_A3": 15.4}, "guest_to_neighbours_A": {"Mo": [2.66, 2.66, 2.7, 2.7, 2.77, 2.77, 2.82, 2.82, 2.93, 2.98, 3.06, 3.16, 3.16]}, "guest_Voronoi_volume_A3": 15.5, "largest_move_of_the_host_A": 0.07, "guest_Bader_charge_e": -0.59, "segregation_energy_eV": -0.05}}, {"form": "in place of Mo, on the plane (the roomiest site)", "such_places_per_nm2": 3.95, "r²SCAN": {"site_without_the_guest": {"neighbours": "15 Mo at a mean 3.09 Å", "Voronoi_volume_A3": 18.9}, "guest_to_neighbours_A": {"Mo": [2.95, 2.95, 2.95, 2.95, 2.96, 2.96, 2.96, 2.96, 3.12, 3.12, 3.2, 3.23, 3.23, 3.56, 3.57]}, "guest_Voronoi_volume_A3": 19.4, "largest_move_of_the_host_A": 0.06, "guest_Bader_charge_e": -0.51, "segregation_energy_eV": -0.05}}], "lowest_form": {"segregation_energy_eV": {"r²SCAN": -1.0, "PBEsol": -0.89, "RPBE": -0.88}, "agreement": "The methods agree on the sign. In r²SCAN, PBEsol and RPBE the boundary binds the guest. They span 0.12 eV, or 12% of the largest.", "second_code": "On the same structures and the relaxations' k-points, VASP's r²SCAN differs from our DFT code's by -0.004 eV, or 0.4% of the value."}, "cohesion": {"method": "The cell is parted at the weakest cut that was found for the clean boundary (others may be as weak) by 13 Å of vacuum, with a dipole correction, and relaxed. The change in the work of separation is the guest's energy on the faces less that in its lowest form at the boundary (Rice and Wang's measure), so a positive one strengthens it and a negative one embrittles it. This is ideal brittle parting, with no plasticity, and it matters only as far as the guest gathers there. r²SCAN relaxed 3 of the potential's forms on the faces.", "lab_check": "This sort passed its lab check, of the sign of a guest's effect on cohesion in metals. Most of those measurements are loose, and the size of the change is unchecked.", "with_the_guest_in_its_lowest_form_on_or_just_under_either_face": {"form": "added, 0.6 Å beyond the outermost plane of a face", "r²SCAN": {"guest_to_neighbours_A": {"Mo": [2.62, 2.62, 2.62, 2.62, 2.87, 2.97]}, "largest_move_of_the_host_A": 0.12, "guest_Bader_charge_e": -0.65, "change_in_work_function_eV": 0.16, "segregation_energy_eV": -2.38}, "change_in_work_of_separation_eV_per_guest": {"r²SCAN": -1.39, "PBEsol": -1.32, "RPBE": -1.33}, "at_this_coverage": {"r²SCAN": {"J_m2": -0.29, "percent_of_the_clean_work": -6.0}}, "agreement": "The methods agree on the sign. In r²SCAN, PBEsol and RPBE it lowers the work of separation of the boundary. They span 0.07 eV, or 5% of the largest."}, "with_the_guest_left_where_that_cut_finds_it": {"form": "in place of Mo, in the outermost plane of a face", "r²SCAN": {"site_without_the_guest": {"neighbours": "5 Mo at a mean 2.65 Å"}, "guest_to_neighbours_A": {"Mo": [2.66, 2.66, 2.68, 2.68, 2.94, 3.14, 3.14, 3.18]}, "largest_move_of_the_host_A": 0.09, "guest_Bader_charge_e": -0.63, "change_in_work_function_eV": 0.01, "segregation_energy_eV": -2.23}, "change_in_work_of_separation_eV_per_guest": {"r²SCAN": -1.24, "PBEsol": -1.19, "RPBE": -1.18}, "at_this_coverage": {"r²SCAN": {"J_m2": -0.26, "percent_of_the_clean_work": -5.3}}, "agreement": "The methods agree on the sign. In r²SCAN, PBEsol and RPBE it lowers the work of this parting, which isn't the easiest. They span 0.06 eV, or 5% of the largest."}}, "structure": {"about": "The lowest form at the boundary, relaxed in r²SCAN, in Å, from the guest outwards. The boundary is normal to z.", "cell": [[4.726, 8.033, 0.0], [-4.726, 8.033, 0.0], [0.0, 0.0, 26.383]], "atoms": "Ge 0.00 0.00 0.00; Mo 0.00 -0.15 2.53; Mo 1.60 1.28 -1.64; Mo -1.60 1.27 -1.63; Mo 1.57 -1.95 -0.85; Mo -1.58 -1.95 -0.85; Mo -1.57 1.75 1.33; Mo 1.57 1.75 1.33; Mo 0.00 -0.64 -2.73; Mo 0.00 3.11 -0.27; Mo 3.15 -0.11 0.09; Mo -3.16 -0.12 0.10; Mo 0.00 -3.21 1.38; Mo -3.15 -0.10 2.62; Mo 3.16 -0.10 2.62; Mo 0.00 2.48 -3.40; Mo 0.00 -3.71 -2.09; Mo 0.00 3.09 2.94; Mo 3.15 -0.64 -2.81; Mo -3.15 -0.64 -2.81; Mo 1.57 -1.96 3.54; Mo -1.57 -1.96 3.54; Mo 1.56 1.19 4.30; Mo -1.56 1.19 4.30; Mo 1.57 0.62 -4.63; Mo -1.58 0.62 -4.63; Mo 1.57 -2.48 -3.97; Mo -1.58 -2.48 -3.97; Mo -1.58 4.33 -2.09; Mo 1.58 4.34 -2.10; Mo -1.57 -4.92 -0.25; Mo 1.56 -4.92 -0.25; Mo 3.16 2.48 -3.39; Mo -3.16 2.48 -3.39; Mo -1.58 4.90 1.37; Mo 1.58 4.91 1.37; Mo 0.00 -0.67 5.50; Mo 0.00 -1.24 -5.82; Mo -1.57 -4.94 2.95; Mo 1.57 -4.94 2.95; Mo 0.00 -3.73 4.81; Mo 0.00 6.09 -0.83; Mo -3.15 -0.68 5.52; Mo 3.15 -0.68 5.52; Mo 0.00 -6.31 1.35; Mo 0.00 2.44 6.08; Mo 1.58 3.70 -5.24; Mo -1.58 3.70 -5.23; Mo -1.57 4.28 4.80; Mo 1.57 4.28 4.80; Mo 3.15 -1.25 -5.84; Mo -3.15 -1.25 -5.84; Mo 0.00 1.85 -6.51; Mo 0.00 -4.33 -5.24; Mo 0.00 5.55 -3.97; Mo 0.00 -6.80 -1.62; Mo 0.00 6.07 3.54; Mo 3.15 2.45 6.09; Mo -3.15 2.45 6.09; Mo 1.58 -2.51 6.68; Mo -1.58 -2.51 6.68; Mo -3.15 1.85 -6.50; Mo 3.15 1.85 -6.50; Mo 1.57 0.59 7.33; Mo -1.58 0.59 7.33; Mo 1.57 0.01 -7.66; Mo -1.57 0.01 -7.66; Mo 1.57 -3.11 -7.09; Mo -1.57 -3.11 -7.09; Mo 0.00 -6.82 4.33; Mo 0.00 4.92 -7.09; Mo 0.00 -1.27 8.55; Mo 0.00 5.52 6.68; Mo 0.00 -7.42 -4.63; Mo -1.58 3.68 7.94; Mo 1.57 3.68 7.94; Mo 0.00 -1.87 -8.85; Mo 0.00 -4.36 7.94; Mo 1.58 3.07 -8.38; Mo -1.58 3.07 -8.38; Mo -3.15 -1.27 8.55; Mo 3.15 -1.27 8.55; Mo 0.00 1.83 9.21; Mo 3.15 -1.88 -8.86; Mo -3.15 -1.88 -8.86; Mo 0.00 1.29 -9.64; Mo 0.00 -4.96 -8.39; Mo 3.15 1.83 9.21; Mo -3.15 1.83 9.21; Mo -3.15 1.29 -9.64; Mo 3.15 1.29 -9.64; Mo 1.58 -3.13 9.80; Mo -1.58 -3.13 9.80; Mo 0.00 -7.44 7.34; Mo 1.57 0.00 10.37; Mo -1.58 0.00 10.37; Mo 1.57 -0.56 -10.57; Mo -1.58 -0.56 -10.57; Mo 0.00 4.91 9.80; Mo 1.57 -3.76 -10.23; Mo -1.58 -3.76 -10.23; Mo 0.00 4.27 -10.23; Mo 0.00 -8.02 -7.66; Mo 1.57 3.06 11.09; Mo -1.58 3.06 11.09; Mo 0.00 -1.88 11.57; Mo 0.00 -2.40 -11.84; Mo -3.15 -1.89 11.57; Mo 3.15 -1.89 11.57; Mo 0.00 -4.97 11.09; Mo 1.57 2.48 -11.84; Mo -1.58 2.48 -11.84; Mo 0.00 1.29 12.35; Mo 3.15 -2.40 -11.84; Mo -3.15 -2.40 -11.84; Mo 3.15 1.29 12.35; Mo -3.15 1.29 12.35; Mo 0.00 7.47 -10.57; Mo 0.00 -5.55 -11.84; Mo 0.00 8.03 10.37; Mo 1.57 -0.56 -13.11; Mo -1.58 -0.56 -13.11; Mo 1.57 -3.76 12.94; Mo -1.58 -3.76 12.94; Mo 0.00 4.27 12.94; Mo 0.00 7.47 -13.11"}, "run_times": ["relaxations with the learned potential PET-MAD, which propose the guest's sites, 3 runs (126 to 128 atoms): 70 to 93 s each on 16 vCPUs (AMD EPYC, Intel Xeon).", "r²SCAN relaxation in our DFT code, 12 runs (126 to 129 atoms): 168 to 1,637 s each on 8 vCPUs (AMD EPYC, AMD EPYC 9755, Intel Xeon).", "r²SCAN single point, with a search for lower electronic states, in our DFT code, 2 runs (128 atoms): 340 to 829 s each on 16 vCPUs (AMD EPYC, Intel Xeon).", "PBEsol stresses of the perfect crystal, for its lattice, in our DFT code (1 atoms): 5 s on 16 vCPUs (AMD EPYC).", "PBEsol single point, with a search for lower electronic states, in our DFT code, 4 runs (126 to 128 atoms): 22 to 31 s each on one H100.", "PBEsol single point, with a search for lower electronic states, in our DFT code (128 atoms): 144 s on 16 vCPUs (AMD EPYC).", "RPBE stresses of the perfect crystal, for its lattice, in our DFT code (1 atoms): 4 s on 16 vCPUs (AMD EPYC).", "RPBE single point, with a search for lower electronic states, in our DFT code, 2 runs (128 atoms): 100 to 253 s each on 16 vCPUs (AMD EPYC).", "r²SCAN single point, with a search for lower electronic states, in our DFT code, 2 runs (126 atoms): 40 to 65 s each on one H200.", "r²SCAN single point, with a search for lower electronic states, in our DFT code, 8 runs (126 to 127 atoms): 43 to 79 s each on one H100.", "PBEsol single point, with a search for lower electronic states, in our DFT code, 2 runs (126 atoms): 19 to 23 s each on one H200.", "RPBE single point, with a search for lower electronic states, in our DFT code, 3 runs (126 to 127 atoms): 21 to 43 s each on one H100.", "RPBE single point, with a search for lower electronic states, in our DFT code, 2 runs (126 atoms): 24 to 25 s each on one H200.", "r²SCAN relaxation in our DFT code (126 atoms): 16 s on one H200.", "r²SCAN relaxation in our DFT code, 4 runs (126 to 127 atoms): 18 to 30 s each on one H100."]}